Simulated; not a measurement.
{"material": "Pna2₁ MgGeN₂(010) on F-43m GaP(110)", "family": "junctions of semiconductors and insulators", "design": {"substrate": "GaP", "film": "MgGeN2", "fit": 1}, "method": "One abrupt interface between two stoichiometric slabs in vacuum, at 0 K, with the film strained to the substrate. Indices are on the axes of each space group's standard setting. Each crystal was relaxed beforehand in r²SCAN+rVV10 in VASP. The learned potential PET-MAD ranked its faces and endings, and with D3 chose the arrangement, and but for magnetic metals and some other magnets set the film's thinning and inner displacements and each slab's far face, which DFT holds as they are. r²SCAN+rVV10 in our DFT code (PAW, 480 eV, dipole correction) relaxed up to 6 Å on each side of the interface, and the same atoms of each slab alone, for up to three pairs of endings. The values are those of the pair with the highest work of separation less the cost of its two cuts, which is the potential's less what the bare slabs gain in DFT. Band edges are those of the unstrained bulk crystals in HSE06, plus any spin–orbit shift from r²SCAN in VASP, lined up by the atoms' potentials in each slab's middle, and followed to the interface along any field there.", "check_against_measurements": {"summary": "The valence offsets were compared with published measurements on 103 pairs, whatever face was measured, and the conduction offsets on 40, many of them derived from measured gaps. They were 0.91 and 0.93 eV off (root mean square). Half of the valence offsets were within 0.38 eV, but 19 missed by over 1 eV, and the worst by 3.9 eV. Sorted afterwards, those with a face that is said to be made neutral by a partly filled plane, or with a warning of a field, did no better than predicting no change, and those with a gap of over 6 eV were about 1.2 eV off. The work and the dipole are unchecked. About a fifth of the library was added after this comparison: most of its magnets, ordered alloys and semimetals, every crystal of over 24 atoms, and those with Pr, Nd or a noble gas.", "properties": {"valence offset": {"bar": "missed, with a mean error in a change of 0.92 eV, against a bar of 0.35 and 1.76 for predicting no change", "least_change_taken_as_resolved": "0.95 eV"}, "conduction offset": {"bar": "missed, with a mean error in a change of 0.70 eV, against a bar of 0.35 and 1.42 for predicting no change", "least_change_taken_as_resolved": "0.95 eV"}}}, "known_limit": "Our DFT code often warns that a k-mesh, which is shifted off Γ, lacks the crystal's symmetry. For 107 bulk crystals with that warning, the HSE06 gaps were within 0.1 eV of VASP's. Its effect on the slabs is untested.", "warnings": ["Nothing tests how far the two crystals would react in time, or whether this interface could be grown. Other faces, endings or oxygen contents can give very different values."], "substrate": {"formula": "GaP", "space_group": "F-43m", "lattice_lengths_A": [5.434, 5.434, 5.434], "face": "(110)", "cells_in_the_ending": 1, "outer_planes_before_relaxing": "GaP, GaP at 1.9 Å", "on_the_relaxed_bare_face": "each element's outermost atom lies at a depth of 0.0 Å for P and 0.6 Å for Ga", "hse06_gap_eV": 2.21, "r2scan_rvv10_gap_without_spin_orbit_coupling_eV": 1.79, "spin_orbit_coupling_included": true, "bare_ionisation_energy_eV": 5.75, "bare_electron_affinity_eV": 3.53}, "film": {"formula": "MgGeN2", "space_group": "Pna2_1", "lattice_lengths_A": [5.491, 6.593, 5.162], "face": "(010)", "cells_in_the_ending": 1, "outer_planes_before_relaxing": "MgGeN₂, MgGeN₂ at 1.8 Å", "on_the_relaxed_bare_face": "each element's outermost atom lies at a depth of 0.0 Å for N, 0.2 Å for Mg and 0.4 Å for Ge", "note": "The lattice lengths are the unstrained crystal's, and the bare levels the strained film's.", "hse06_gap_eV": 4.17, "r2scan_rvv10_gap_without_spin_orbit_coupling_eV": 3.33, "spin_orbit_coupling_included": true, "bare_ionisation_energy_eV": 6.51, "bare_electron_affinity_eV": 2.35}, "fit": "3 cells of MgGeN₂(010) on 4 of GaP(110), with [100] along [001], in 83.5 Å² and 224 atoms; the film is strained by −0.7% and −1.0% in the plane and +0.9% along its normal", "values": {"valence_offset_eV": -1.59, "conduction_offset_eV": 0.36, "work_of_separation_J_per_m2": 1.55, "shortest_distance_across_A": 1.73, "interface_dipole_eV": -0.83, "alignment": "straddling (type I), with the lower conduction edge in GaP and the higher valence edge in GaP"}, "standard_errors": {}, "definitions": {"valence_offset_eV": "The film's valence edge less the substrate's.", "conduction_offset_eV": "The film's conduction edge less the substrate's.", "work_of_separation_J_per_m2": "The energy to part the interface into two relaxed slabs, with the film still strained.", "shortest_distance_across_A": "The shortest distance between an atom of the substrate and one of the film.", "interface_dipole_eV": "How far joining raises the film's levels against the substrate's, from where a common vacuum level puts them."}, "search": ["the learned potential PET-MAD, with D3's dispersion, relaxed 32 placings of 2 pairs of endings, and has a work of separation of 1.53 J/m² for this one", "GaP ends, before relaxing and in one cell of its face, in GaP, GaP at 1.9 Å", "MgGeN₂ ends, before relaxing and in one cell of its face, in MgGeN₂, MgGeN₂ at 1.8 Å"], "other_endings": ["in the same DFT with MgGeN₂ ending in another arrangement of the same planes, which ranks 0.32 J/m² behind: valence offset −1.81 eV, conduction offset +0.14 eV, dipole −1.09 eV and work of separation 1.33 J/m², with a bare ionisation energy of 6.48 eV for MgGeN₂ and N–P nearest across (its joined cell's furthest atom, of Ga, moved 1.23 Å; less sure, for a rearranged joined cell)"], "bonding": "shortest distance across 1.73 Å (N–P, the film's atom first); contacts within 1.17 times their covalent radii and 0.7 Å of both atoms' shortest: N–P 3.6 per nm² at 1.73–1.78 Å, N–Ga 2.4 per nm² at 2.00–2.06 Å, Ge–Ga 3.6 per nm² at 2.38–2.52 Å, Mg–P 1.2 per nm² at 2.39 Å", "structure": {"cell_A": [[0.0, 5.434, 0.0], [-15.371, 0.0, 0.0], [0.0, 0.0, 51.2]], "symbols": "Ga P Ga P Ga P Ga P Ga P Ga P Ga P Ga P Ga P Ga P Ga P Ga P Ga P Ga P Ga P Ga P Ga P Ga P Ga P Ga P Ga P Ga P Ga P Ga P Ga P Ga P Ga P Ga P Ga P Ga P Ga P Ga P Ga P Ga P Ga P Ga P Ga P Ga P Ga P Ga P N Ge Mg N N Mg Ge N N Ge Mg N N Mg Ge N N Ge Mg N N Mg Ge N N Ge Mg N N Mg Ge N N Ge Mg N N Mg Ge N N Ge Mg N N Mg Ge N N Ge Mg N N Mg Ge N N Ge Mg N N Mg Ge N N Ge Mg N N Mg Ge N N Ge Mg N N Mg Ge N N Ge Mg N N Mg Ge N N Ge Mg N N Mg Ge N N Ge Mg N N Mg Ge N N Ge Mg N N Mg Ge N N Ge Mg N N Mg Ge N N Ge Mg N N Mg Ge N N Ge Mg N N Mg Ge N N Ge Mg N N Mg Ge N", "substrate_atoms": 80, "positions_from_the_learned_potential_A": [[-9.61, 2.34, 7.37], [-11.53, 1.2, 6.77], [-11.53, 0.0, 8.82], [-9.61, 4.08, 8.91], [-9.61, 2.7, 10.84], [-11.53, 1.34, 10.8], [-11.53, 0.0, 12.74], [-9.61, 4.08, 12.74], [-9.61, 2.72, 14.66], [-11.53, 1.36, 14.66], [-11.53, 0.0, 16.58], [-9.61, 4.08, 16.58], [-9.61, 2.72, 18.5], [-11.53, 1.36, 18.5], [-11.54, 5.41, 20.35], [-9.6, 4.12, 20.33], [-9.59, 2.83, 22.25], [-11.51, 1.47, 22.12], [-11.52, 0.14, 23.96], [-9.62, 4.31, 24.01], [-5.77, 2.34, 7.37], [-7.69, 1.2, 6.77], [-7.69, 0.0, 8.82], [-5.77, 4.08, 8.91], [-5.76, 2.7, 10.84], [-7.69, 1.34, 10.8], [-7.69, 0.0, 12.74], [-5.76, 4.08, 12.74], [-5.76, 2.72, 14.66], [-7.69, 1.36, 14.66], [-7.69, 0.0, 16.58], [-5.76, 4.08, 16.58], [-5.76, 2.72, 18.5], [-7.69, 1.36, 18.5], [-7.66, 5.41, 20.35], [-5.73, 4.07, 20.47], [-5.8, 2.71, 22.4], [-7.7, 1.44, 22.14], [-7.68, 0.15, 24.01], [-6.04, 3.92, 24.44], [-1.93, 2.34, 7.37], [-3.85, 1.2, 6.77], [-3.84, 0.0, 8.82], [-1.92, 4.08, 8.91], [-1.92, 2.7, 10.84], [-3.84, 1.34, 10.8], [-3.84, 0.0, 12.74], [-1.92, 4.08, 12.74], [-1.92, 2.72, 14.66], [-3.84, 1.36, 14.66], [-3.84, 0.0, 16.58], [-1.92, 4.08, 16.58], [-1.92, 2.72, 18.5], [-3.84, 1.36, 18.5], [-3.82, 5.43, 20.45], [-1.92, 4.02, 20.52], [-1.92, 2.64, 22.49], [-3.88, 1.33, 22.44], [-3.72, 0.34, 24.54], [-1.89, 4.05, 24.41], [-13.46, 2.34, 7.37], [-0.01, 1.2, 6.77], [-0.0, 0.0, 8.82], [-13.45, 4.08, 8.91], [-13.45, 2.7, 10.84], [-0.0, 1.34, 10.8], [0.0, 0.0, 12.74], [-13.45, 4.08, 12.74], [-13.45, 2.72, 14.66], [0.0, 1.36, 14.66], [0.0, 0.0, 16.58], [-13.45, 4.08, 16.58], [-13.45, 2.72, 18.5], [0.0, 1.36, 18.5], [-0.03, 5.43, 20.43], [-13.49, 4.08, 20.45], [-13.46, 2.67, 22.32], [-15.35, 1.27, 22.44], [-15.16, 5.36, 24.38], [-13.13, 3.93, 24.32], [-7.21, 0.54, 44.43], [-6.6, 4.41, 43.98], [-9.22, 0.55, 44.27], [-4.85, 4.08, 44.14], [-7.42, 3.4, 42.72], [-6.72, 1.5, 42.67], [-9.27, 3.34, 42.61], [-4.63, 1.55, 42.5], [-4.64, 4.28, 41.08], [-9.24, 0.63, 40.96], [-6.73, 4.2, 40.91], [-7.4, 0.71, 40.84], [-4.84, 1.34, 39.42], [-9.29, 3.28, 39.3], [-6.69, 1.42, 39.29], [-7.2, 3.21, 39.17], [-7.2, 0.49, 37.76], [-6.69, 4.14, 37.64], [-9.29, 0.56, 37.63], [-4.84, 4.05, 37.51], [-7.4, 3.42, 36.09], [-6.73, 1.47, 35.98], [-9.25, 3.34, 35.97], [-4.63, 1.55, 35.85], [-4.63, 4.27, 34.43], [-9.25, 0.62, 34.31], [-6.73, 4.19, 34.3], [-7.4, 0.7, 34.19], [-4.84, 1.34, 32.77], [-9.29, 3.28, 32.65], [-6.69, 1.42, 32.64], [-7.2, 3.21, 32.52], [-7.2, 0.49, 31.1], [-6.69, 4.14, 30.99], [-9.29, 0.56, 30.97], [-4.84, 4.06, 30.87], [-7.4, 3.45, 29.44], [-6.77, 1.5, 29.35], [-9.26, 3.36, 29.32], [-4.68, 1.55, 29.2], [-4.6, 4.25, 27.82], [-9.25, 0.68, 27.7], [-6.68, 4.23, 27.68], [-7.38, 0.75, 27.54], [-4.79, 1.21, 26.06], [-9.05, 3.29, 26.09], [-6.71, 1.34, 25.9], [-6.88, 3.23, 25.82], [-12.34, 0.54, 44.43], [-11.73, 4.41, 43.98], [-14.34, 0.55, 44.27], [-9.98, 4.08, 44.14], [-12.54, 3.4, 42.72], [-11.84, 1.5, 42.67], [-14.39, 3.34, 42.61], [-9.76, 1.55, 42.5], [-9.77, 4.28, 41.08], [-14.37, 0.63, 40.96], [-11.86, 4.2, 40.91], [-12.52, 0.71, 40.84], [-9.97, 1.34, 39.42], [-14.41, 3.28, 39.3], [-11.81, 1.42, 39.29], [-12.32, 3.21, 39.17], [-12.32, 0.49, 37.76], [-11.81, 4.14, 37.64], [-14.41, 0.56, 37.63], [-9.97, 4.05, 37.51], [-12.53, 3.42, 36.09], [-11.85, 1.47, 35.98], [-14.37, 3.34, 35.97], [-9.76, 1.55, 35.85], [-9.76, 4.27, 34.43], [-14.37, 0.62, 34.31], [-11.85, 4.19, 34.3], [-12.53, 0.7, 34.19], [-9.97, 1.34, 32.77], [-14.41, 3.28, 32.65], [-11.81, 1.42, 32.64], [-12.32, 3.21, 32.52], [-12.32, 0.49, 31.1], [-11.81, 4.14, 30.99], [-14.41, 0.56, 30.97], [-9.97, 4.07, 30.86], [-12.51, 3.42, 29.41], [-11.85, 1.45, 29.29], [-14.35, 3.31, 29.32], [-9.74, 1.58, 29.26], [-9.74, 4.32, 27.78], [-14.4, 0.53, 27.62], [-11.84, 4.17, 27.53], [-12.57, 0.69, 27.46], [-10.01, 1.59, 26.34], [-14.71, 3.05, 26.17], [-11.78, 1.44, 25.92], [-12.67, 3.18, 25.78], [-2.09, 0.54, 44.43], [-1.48, 4.41, 43.98], [-4.1, 0.55, 44.27], [-15.1, 4.08, 44.14], [-2.29, 3.4, 42.72], [-1.6, 1.5, 42.67], [-4.14, 3.34, 42.61], [-14.88, 1.55, 42.5], [-14.89, 4.28, 41.08], [-4.12, 0.63, 40.96], [-1.61, 4.2, 40.91], [-2.27, 0.71, 40.84], [-15.09, 1.34, 39.42], [-4.17, 3.28, 39.3], [-1.56, 1.42, 39.29], [-2.07, 3.21, 39.17], [-2.07, 0.49, 37.76], [-1.56, 4.14, 37.64], [-4.17, 0.56, 37.63], [-15.09, 4.05, 37.51], [-2.28, 3.42, 36.09], [-1.61, 1.47, 35.98], [-4.12, 3.34, 35.97], [-14.88, 1.55, 35.85], [-14.88, 4.27, 34.43], [-4.12, 0.62, 34.31], [-1.61, 4.19, 34.3], [-2.28, 0.7, 34.19], [-15.09, 1.34, 32.77], [-4.17, 3.28, 32.65], [-1.56, 1.42, 32.64], [-2.07, 3.21, 32.52], [-2.07, 0.49, 31.1], [-1.56, 4.14, 30.99], [-4.17, 0.56, 30.97], [-15.08, 4.04, 30.85], [-2.29, 3.4, 29.47], [-1.58, 1.49, 29.36], [-4.13, 3.32, 29.36], [-14.88, 1.53, 29.13], [-14.96, 4.22, 27.82], [-4.13, 0.6, 27.72], [-1.66, 4.24, 27.73], [-2.3, 0.76, 27.6], [-15.26, 1.09, 25.99], [-4.19, 3.23, 26.08], [-1.8, 1.36, 25.92], [-2.0, 3.28, 25.93]], "relaxed_positions_A": [[-9.61, 2.34, 7.37], [-11.53, 1.2, 6.77], [-11.53, 0.0, 8.82], [-9.61, 4.08, 8.91], [-9.61, 2.7, 10.84], [-11.53, 1.34, 10.8], [-11.53, 0.0, 12.74], [-9.61, 4.08, 12.74], [-9.61, 2.72, 14.66], [-11.53, 1.36, 14.66], [-11.53, 0.0, 16.58], [-9.61, 4.08, 16.58], [-9.61, 2.72, 18.5], [-11.53, 1.36, 18.5], [-11.53, 5.41, 20.36], [-9.6, 4.11, 20.34], [-9.59, 2.83, 22.27], [-11.51, 1.47, 22.12], [-11.53, 0.16, 23.98], [-9.62, 4.33, 24.03], [-5.77, 2.34, 7.37], [-7.69, 1.2, 6.77], [-7.69, 0.0, 8.82], [-5.77, 4.08, 8.91], [-5.76, 2.7, 10.84], [-7.69, 1.34, 10.8], [-7.69, 0.0, 12.74], [-5.76, 4.08, 12.74], [-5.76, 2.72, 14.66], [-7.69, 1.36, 14.66], [-7.69, 0.0, 16.58], [-5.76, 4.08, 16.58], [-5.76, 2.72, 18.5], [-7.69, 1.36, 18.5], [-7.67, 5.42, 20.36], [-5.74, 4.07, 20.46], [-5.8, 2.72, 22.41], [-7.7, 1.44, 22.16], [-7.66, 0.15, 24.05], [-6.04, 3.91, 24.45], [-1.93, 2.34, 7.37], [-3.85, 1.2, 6.77], [-3.84, 0.0, 8.82], [-1.92, 4.08, 8.91], [-1.92, 2.7, 10.84], [-3.84, 1.34, 10.8], [-3.84, 0.0, 12.74], [-1.92, 4.08, 12.74], [-1.92, 2.72, 14.66], [-3.84, 1.36, 14.66], [-3.84, 0.0, 16.58], [-1.92, 4.08, 16.58], [-1.92, 2.72, 18.5], [-3.84, 1.36, 18.5], [-3.82, 5.42, 20.46], [-1.91, 4.02, 20.51], [-1.91, 2.65, 22.49], [-3.88, 1.34, 22.43], [-3.66, 0.39, 24.56], [-1.9, 4.07, 24.43], [-13.46, 2.34, 7.37], [-0.01, 1.2, 6.77], [-0.0, 0.0, 8.82], [-13.45, 4.08, 8.91], [-13.45, 2.7, 10.84], [-0.0, 1.34, 10.8], [0.0, 0.0, 12.74], [-13.45, 4.08, 12.74], [-13.45, 2.72, 14.66], [0.0, 1.36, 14.66], [0.0, 0.0, 16.58], [-13.45, 4.08, 16.58], [-13.45, 2.72, 18.5], [0.0, 1.36, 18.5], [-0.02, 5.42, 20.43], [-13.47, 4.08, 20.44], [-13.46, 2.68, 22.34], [-15.34, 1.26, 22.44], [-15.16, 5.37, 24.4], [-13.13, 3.94, 24.33], [-7.22, 0.55, 44.47], [-6.61, 4.42, 44.02], [-9.23, 0.56, 44.31], [-4.86, 4.09, 44.18], [-7.43, 3.41, 42.76], [-6.73, 1.51, 42.71], [-9.28, 3.34, 42.65], [-4.64, 1.56, 42.54], [-4.65, 4.28, 41.12], [-9.25, 0.63, 41.0], [-6.74, 4.21, 40.95], [-7.4, 0.72, 40.88], [-4.85, 1.34, 39.46], [-9.3, 3.29, 39.34], [-6.7, 1.43, 39.33], [-7.2, 3.22, 39.21], [-7.2, 0.5, 37.8], [-6.7, 4.14, 37.68], [-9.3, 0.57, 37.66], [-4.85, 4.06, 37.55], [-7.41, 3.43, 36.13], [-6.74, 1.48, 36.02], [-9.26, 3.35, 36.01], [-4.64, 1.56, 35.89], [-4.64, 4.27, 34.47], [-9.26, 0.63, 34.35], [-6.74, 4.2, 34.34], [-7.41, 0.71, 34.23], [-4.85, 1.34, 32.81], [-9.3, 3.29, 32.69], [-6.7, 1.43, 32.68], [-7.2, 3.22, 32.56], [-7.2, 0.5, 31.14], [-6.7, 4.14, 31.03], [-9.3, 0.57, 31.01], [-4.84, 4.06, 30.91], [-7.4, 3.46, 29.47], [-6.77, 1.5, 29.38], [-9.27, 3.37, 29.36], [-4.69, 1.55, 29.23], [-4.61, 4.25, 27.85], [-9.26, 0.68, 27.73], [-6.69, 4.23, 27.7], [-7.38, 0.75, 27.58], [-4.79, 1.21, 26.08], [-9.07, 3.3, 26.12], [-6.72, 1.34, 25.94], [-6.9, 3.23, 25.85], [-12.35, 0.55, 44.47], [-11.74, 4.42, 44.02], [-14.35, 0.56, 44.31], [-9.98, 4.09, 44.18], [-12.55, 3.41, 42.76], [-11.85, 1.51, 42.71], [-14.4, 3.34, 42.65], [-9.77, 1.56, 42.54], [-9.78, 4.28, 41.12], [-14.38, 0.63, 41.0], [-11.86, 4.21, 40.95], [-12.53, 0.72, 40.88], [-9.97, 1.34, 39.46], [-14.42, 3.29, 39.34], [-11.82, 1.43, 39.33], [-12.33, 3.22, 39.21], [-12.33, 0.5, 37.8], [-11.82, 4.14, 37.68], [-14.42, 0.57, 37.66], [-9.97, 4.06, 37.55], [-12.53, 3.43, 36.13], [-11.86, 1.48, 36.02], [-14.38, 3.35, 36.01], [-9.76, 1.56, 35.89], [-9.76, 4.27, 34.47], [-14.38, 0.63, 34.35], [-11.86, 4.2, 34.34], [-12.53, 0.71, 34.23], [-9.97, 1.34, 32.81], [-14.42, 3.29, 32.69], [-11.82, 1.43, 32.68], [-12.33, 3.22, 32.56], [-12.33, 0.5, 31.14], [-11.82, 4.14, 31.03], [-14.42, 0.57, 31.01], [-9.97, 4.07, 30.91], [-12.51, 3.43, 29.44], [-11.85, 1.46, 29.32], [-14.36, 3.32, 29.35], [-9.75, 1.57, 29.3], [-9.75, 4.31, 27.82], [-14.4, 0.54, 27.64], [-11.85, 4.18, 27.55], [-12.57, 0.7, 27.5], [-10.01, 1.59, 26.37], [-14.73, 3.07, 26.18], [-11.78, 1.45, 25.95], [-12.68, 3.18, 25.81], [-2.1, 0.55, 44.47], [-1.49, 4.42, 44.02], [-4.11, 0.56, 44.31], [-15.11, 4.09, 44.18], [-2.3, 3.41, 42.76], [-1.61, 1.51, 42.71], [-4.15, 3.34, 42.65], [-14.89, 1.56, 42.54], [-14.9, 4.28, 41.12], [-4.13, 0.63, 41.0], [-1.62, 4.21, 40.95], [-2.28, 0.72, 40.88], [-15.1, 1.34, 39.46], [-4.17, 3.29, 39.34], [-1.57, 1.43, 39.33], [-2.08, 3.22, 39.21], [-2.08, 0.5, 37.8], [-1.57, 4.14, 37.68], [-4.18, 0.57, 37.66], [-15.1, 4.06, 37.55], [-2.29, 3.43, 36.13], [-1.61, 1.48, 36.02], [-4.13, 3.35, 36.01], [-14.89, 1.56, 35.89], [-14.89, 4.27, 34.47], [-4.13, 0.63, 34.35], [-1.61, 4.2, 34.34], [-2.29, 0.71, 34.23], [-15.1, 1.34, 32.81], [-4.17, 3.29, 32.69], [-1.57, 1.43, 32.68], [-2.08, 3.22, 32.56], [-2.08, 0.5, 31.14], [-1.57, 4.14, 31.03], [-4.18, 0.57, 31.01], [-15.09, 4.04, 30.89], [-2.29, 3.42, 29.51], [-1.59, 1.5, 29.39], [-4.14, 3.32, 29.38], [-14.9, 1.53, 29.16], [-14.97, 4.22, 27.84], [-4.14, 0.6, 27.74], [-1.67, 4.26, 27.76], [-2.31, 0.77, 27.64], [-15.27, 1.1, 26.02], [-4.21, 3.24, 26.09], [-1.8, 1.39, 25.96], [-2.02, 3.29, 25.97]], "largest_force_eV_per_A": 0.039}, "run_times": ["structure search with the learned potential PET-MAD and D3 (224 atoms): 407 s on 16 vCPUs (Intel Xeon).", "r²SCAN+rVV10 potentials and edges of a bulk crystal in our DFT code, 2 runs (2 to 16 atoms): 3 to 9 s each on 16 vCPUs (AMD EPYC).", "HSE06 band edges of a bulk crystal in our DFT code, 2 runs (2 to 16 atoms): 8 to 14 s each on 16 vCPUs (AMD EPYC, Intel Xeon).", "r²SCAN+rVV10 relaxation of a slab in our DFT code, 5 runs (80 to 224 atoms): 36 to 1,358 s each on 16 vCPUs (AMD EPYC, Intel Xeon).", "r²SCAN+rVV10 single point of a slab in our DFT code, 5 runs (80 to 224 atoms): 74 to 363 s each on 16 vCPUs (AMD EPYC, Intel Xeon)."]}